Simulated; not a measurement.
{"title": "Au dissolved in ordered Ta₄N₃", "series": ["Au in conducting nitrides, between the sites", "Au in conducting nitrides, on a metal's site", "Au in conducting nitrides, on a non-metal's site", "Guests in ordered Ta₄N₃, between the sites", "Guests in ordered Ta₄N₃, on the N site", "Guests in ordered Ta₄N₃, on the Ta site"], "method": "Plane-wave PAW DFT in our DFT code, in a neutral periodic cell of the ideal crystal, of fixed size, at 0 K, with no zero-point energy or spin–orbit coupling. The learned potential PET-MAD-S 1.6 proposed starting structures, and gives none of the values. r²SCAN relaxed them with quicker settings: a 2×2×2 k-mesh, a smearing of 0.2 eV, coarser grids, larger cores for a host's late metals, and plane waves that fade out around 390 eV. r²SCAN's energies are single points at those structures, on a 6×6×6 mesh (interpolated from a coarser one) with that cutoff at 510 eV and a search for lower electronic and magnetic states, and are extrapolated from a smearing of 0.1 eV to none. PBEsol, RPBE and optB86b-vdW gave single points on the coarse mesh, with spin only where r²SCAN has moments and with those structures stretched to each one's own lattice, and take r²SCAN's correction for the mesh. Tantalum has 13 valence electrons.", "definitions": "A solution energy is that of putting one guest atom in the crystal, and is positive where that costs energy. The guest comes from face-centred cubic Au. A removed host atom joins its own pure element (body-centred cubic Ta; N₂ gas), so energies for different sites aren't for one equilibrium. A relaxation volume is by how much the defect would swell the crystal at a fixed shape (which the bulk modulus also assumes), from the cell's pressure. The strain energy is roughly what that swelling would take off the solution energy, and hasn't been taken off.", "known_errors": "These solution energies haven't been checked against measurements. In tests, a final mesh 1.6 times as dense moved 9 solution energies by 0.03 eV on average (0.9% of their size, and 0.06 eV at most). Cells of twice the size moved 15 solution energies by 0.05 eV on average (1.4% of their size, and 0.19 eV at most). VASP in our DFT code's place moved 9 solution energies by 0.01 eV on average (0.3% of their size, and 0.03 eV at most).", "host": {"name": "ordered Ta₄N₃", "structure": "Nb₄N₃ type, which is rock salt with ordered vacancies on a quarter of the nitrogen sites", "space_group": "I4/mmm (139)", "r²SCAN lattice constants, Å": [4.381, 4.381, 8.578], "r²SCAN bulk modulus, GPa": 324, "supercell": "112 sites, at least 12.26 Å from their images", "formation energy, eV per atom": {"r²SCAN": -1.06, "PBEsol": -1.1, "RPBE": -0.75, "optB86b-vdW": -1.09}, "r²SCAN mean Bader charges, e": {"Ta": 1.41, "N": -1.89}}, "sites": {"on the Ta site": {"solution energy, eV": {"against pure Ta": {"r²SCAN": 3.12, "PBEsol": 3.48, "RPBE": 2.97, "optB86b-vdW": 3.25}}, "agreement": "r²SCAN, PBEsol, RPBE and optB86b-vdW put it from 2.97 to 3.48 eV, a spread of 16% of r²SCAN's value.", "in r²SCAN": {"guest's nearest atoms' distances, Å": {"N": [2.46, 2.46, 2.46, 2.46, 3.15], "Ta": [2.66, 2.66, 2.66, 2.66]}, "guest's Bader charge, e": -0.41, "guest's Bader volume, Å³": 17.4, "guest's moment, μB": 0.0, "relaxation volume, Å³": 5.2, "those distances in the perfect crystal, Å": {"N": [2.2, 2.2, 2.2, 2.2, 2.3]}, "guest's distance from the site, Å": 0.75, "largest move of a host atom, Å": 0.16, "strain energy of the fixed cell, eV": 0.02, "atoms around the guest (x y z from it, Å)": "N 0.00 -2.28 0.94; N -2.28 0.00 0.94; N 2.28 0.00 0.94; N 0.00 2.28 0.94; Ta 0.00 2.35 -1.24; Ta 0.00 -2.35 -1.24; Ta -2.35 0.00 -1.24; Ta 2.35 0.00 -1.24; N 0.00 0.00 3.15; Ta 0.00 0.00 -3.23; Ta -2.17 -2.17 1.07; Ta 2.17 -2.17 1.07; Ta -2.17 2.17 1.07; Ta 2.17 2.17 1.07; N -2.19 -2.19 -1.23; N 2.19 -2.19 -1.23; N -2.19 2.19 -1.23; N 2.19 2.19 -1.23", "each Wyckoff site's energy over the lowest, with the quicker settings, eV": [["4c", 1.68], ["4e", 0.0]]}}, "on the N site": {"solution energy, eV": {"against pure N": {"r²SCAN": 8.16, "PBEsol": 8.47, "RPBE": 7.32, "optB86b-vdW": 8.19}}, "agreement": "r²SCAN, PBEsol, RPBE and optB86b-vdW put it from 7.32 to 8.47 eV, a spread of 14% of r²SCAN's value.", "in r²SCAN": {"guest's nearest atoms' distances, Å": {"Ta": [2.47, 2.47, 2.47, 2.47, 2.53, 2.53], "N": [3.11, 3.11, 3.11, 3.11, 3.11, 3.11, 3.11, 3.11]}, "guest's Bader charge, e": -1.5, "guest's Bader volume, Å³": 18.7, "guest's moment, μB": 0.0, "relaxation volume, Å³": 18.8, "those distances in the perfect crystal, Å": {"Ta": [2.19, 2.19, 2.19, 2.19, 2.3, 2.3]}, "guest's distance from the site, Å": 0.0, "largest move of a host atom, Å": 0.28, "strain energy of the fixed cell, eV": 0.27, "atoms around the guest (x y z from it, Å)": "Ta 0.00 2.47 0.00; Ta -2.47 0.00 0.00; Ta 2.47 0.00 0.00; Ta 0.00 -2.47 0.00; Ta 0.00 0.00 2.53; Ta 0.00 0.00 -2.53; N 0.00 2.21 -2.18; N 0.00 2.21 2.18; N -2.21 0.00 -2.18; N -2.21 0.00 2.18; N 2.21 0.00 -2.18; N 2.21 0.00 2.18; N 0.00 -2.21 -2.18; N 0.00 -2.21 2.18", "each Wyckoff site's energy over the lowest, with the quicker settings, eV": [["2a", 0.0], ["4d", 1.38]]}}, "added, as an interstitial": {"solution energy, eV": {"r²SCAN": 6.21, "PBEsol": 5.86, "RPBE": 5.89, "optB86b-vdW": 5.79}, "agreement": "r²SCAN, PBEsol, RPBE and optB86b-vdW put it from 5.79 to 6.21 eV, a spread of 7% of r²SCAN's value.", "in r²SCAN": {"form": "The guest lies off the sites, 1.99 Å from the nearest.", "guest's nearest atoms' distances, Å": {"Ta": [2.44, 2.44, 2.5, 2.5, 2.5, 2.5], "N": [3.07, 3.07, 3.07, 3.07, 3.07, 3.07, 3.07, 3.07, 3.1, 3.11, 3.11, 3.11]}, "guest's Bader charge, e": -1.26, "guest's Bader volume, Å³": 18.0, "guest's moment, μB": 0.0, "relaxation volume, Å³": 18.9, "atoms around the guest (x y z from it, Å)": "Ta 0.01 -0.01 2.44; Ta 0.01 -0.01 -2.44; Ta -2.50 0.00 0.00; Ta 0.00 2.50 0.00; Ta 0.00 -2.50 0.00; Ta 2.50 0.00 0.00; N -2.20 0.00 -2.14; N -2.20 0.00 2.14; N 0.00 2.20 2.14; N 0.00 2.20 -2.14; N 0.00 -2.20 -2.14; N 2.21 0.00 2.14; N 0.00 -2.21 2.14; N 2.21 0.00 -2.14; N -2.19 2.19 0.00; N -2.19 -2.20 0.00; N 2.20 2.19 0.00; N 2.20 -2.20 0.00", "strain energy of the fixed cell, eV": 0.28}}}, "notes_on_the_results": {"doubts": ["In r²SCAN this ideal crystal would gain by forming vacancies at any chemical potentials, so a real one probably differs from it, and nothing is given for an equilibrium."]}, "run_times": ["r²SCAN relaxation of the perfect supercell, in our DFT code (112 atoms): 73 s on 16 vCPUs (AMD EPYC).", "r²SCAN single points at the full cutoff, on the fine mesh with a search for lower electronic states, and on the coarse mesh, in our DFT code (112 atoms): 1,028 s on 16 vCPUs (AMD EPYC).", "single points in PBEsol, RPBE, optB86b-vdW, in our DFT code, 3 runs (112 atoms): 108 to 608 s each on 8 vCPUs (AMD EPYC, Intel Xeon).", "relaxations of a reference crystal or molecule in each functional, in our DFT code, 8 runs (1 to 7 atoms): 5 to 128 s each on 8 vCPUs (AMD EPYC, Intel Xeon).", "a search for single sites' forms with the learned potential PET-MAD-S 1.6, which only proposes structures, 2 runs (112 atoms): 287 to 403 s each on 4 vCPUs (AMD EPYC, Intel Xeon).", "r²SCAN relaxations of one site, in our DFT code, 2 runs (112 atoms): 316 to 474 s each on 8 vCPUs (AMD EPYC).", "r²SCAN single points at the full cutoff, on the fine mesh with a search for lower electronic states, and on the coarse mesh, in our DFT code, 2 runs (112 atoms): 1,742 to 2,340 s each on 32 vCPUs (AMD EPYC, Intel Xeon).", "a search for forms and paths with the learned potential PET-MAD-S 1.6, which only proposes structures, 2 runs (113 atoms): 2,940 to 4,437 s each on 8 vCPUs (AMD EPYC, Intel Xeon).", "a stretch of the search for the lowest path, which is many r²SCAN relaxations and elastic bands, in our DFT code, 7 runs (113 atoms): 322 to 3,679 s each on 16 vCPUs (AMD EPYC, Intel Xeon).", "a search for forms and paths with the learned potential PET-OMat-S 1.0, which only proposes structures (113 atoms): 5,369 s on 8 vCPUs (AMD EPYC).", "a stretch of the search for the lowest path, which is many r²SCAN relaxations and elastic bands, in our DFT code, 2 runs (113 atoms): 252 to 1,315 s each on one H100.", "r²SCAN single points at the full cutoff, on the fine mesh with a search for lower electronic states, and on the coarse mesh, in our DFT code, 3 runs (113 atoms): 43 to 48 s each on one H100.", "single points in PBEsol, RPBE, optB86b-vdW, in our DFT code (113 atoms): 29 s on one H100."]}